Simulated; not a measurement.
{"title": "K dissolved in TaB₂", "series": ["Guests in TaB₂, on the Ta site", "K in conducting borides, oxides and phosphides, on a metal's site"], "method": "Plane-wave PAW DFT in our DFT code, in a neutral periodic cell of the ideal crystal, of fixed size, at 0 K, with no zero-point energy or spin–orbit coupling. The learned potentials PET-MAD-S 1.6 and PET-OMat-S 1.0 proposed starting structures, and give none of the values. r²SCAN relaxed them with quicker settings: a 2×2×2 k-mesh, a smearing of 0.2 eV, coarser grids, larger cores for a host's late metals, and plane waves that fade out around 390 eV. r²SCAN's energies are single points at those structures, on a 6×6×5 mesh (interpolated from a coarser one) with that cutoff at 390 eV and a search for lower electronic and magnetic states, and are extrapolated from a smearing of 0.1 eV to none. PBEsol, RPBE and optB86b-vdW gave single points on the coarse mesh, with spin only where r²SCAN has moments and with those structures stretched to each one's own lattice, and take r²SCAN's correction for the mesh. Tantalum has 13 valence electrons.", "definitions": "A solution energy is that of putting one guest atom in the crystal, and is positive where that costs energy. The guest comes from body-centred cubic K. A removed host atom joins its own pure element (body-centred cubic Ta; α-rhombohedral B), so energies for different sites aren't for one equilibrium. A relaxation volume is by how much the defect would swell the crystal at a fixed shape (which the bulk modulus also assumes), from the cell's pressure. The strain energy is roughly what that swelling would take off the solution energy, and hasn't been taken off.", "known_errors": "These solution energies haven't been checked against measurements. In tests, a final mesh 1.6 times as dense moved 9 solution energies by 0.03 eV on average (0.9% of their size, and 0.06 eV at most). Cells of twice the size moved 15 solution energies by 0.05 eV on average (1.4% of their size, and 0.19 eV at most). VASP in our DFT code's place moved 9 solution energies by 0.01 eV on average (0.3% of their size, and 0.03 eV at most).", "host": {"name": "TaB₂", "structure": "AlB₂ type", "space_group": "P6/mmm (191)", "r²SCAN lattice constants, Å": [3.09, 3.09, 3.304], "r²SCAN bulk modulus, GPa": 315, "supercell": "192 sites, at least 12.36 Å from their images", "formation energy, eV per atom": {"r²SCAN": -0.68, "PBEsol": -0.71, "RPBE": -0.63, "optB86b-vdW": -0.66}, "r²SCAN mean Bader charges, e": {"Ta": 1.53, "B": -0.76}}, "sites": {"on the Ta site": {"solution energy, eV": {"against pure Ta": {"r²SCAN": 4.56, "PBEsol": 4.53, "RPBE": 4.73, "optB86b-vdW": 4.15}}, "agreement": "r²SCAN, PBEsol, RPBE and optB86b-vdW put it from 4.15 to 4.73 eV, a spread of 13% of r²SCAN's value.", "in r²SCAN": {"guest's nearest atoms' distances, Å": {"B": [2.48, 2.48, 2.48, 2.48, 2.48, 2.48, 2.48, 2.48, 2.48, 2.48, 2.48, 2.48], "Ta": [3.11, 3.11, 3.11, 3.11, 3.11, 3.11]}, "guest's Bader charge, e": 0.46, "guest's Bader volume, Å³": 10.7, "guest's moment, μB": 0.0, "relaxation volume, Å³": 6.5, "those distances in the perfect crystal, Å": {"B": [2.43, 2.43, 2.43, 2.43, 2.43, 2.43, 2.43, 2.43, 2.43, 2.43, 2.43, 2.43], "Ta": [3.09, 3.09, 3.09, 3.09, 3.09, 3.09]}, "guest's distance from the site, Å": 0.0, "largest move of a host atom, Å": 0.05, "strain energy of the fixed cell, eV": 0.02, "atoms around the guest (x y z from it, Å)": "B -1.57 -0.90 1.70; B -1.56 -0.90 -1.70; B -1.56 0.90 -1.70; B 1.57 0.90 1.70; B 1.57 -0.90 -1.70; B 1.57 0.90 -1.70; B -1.57 0.90 1.70; B 0.00 1.81 1.70; B 0.00 -1.81 1.70; B 0.00 -1.81 -1.70; B 1.57 -0.90 1.70; B 0.00 1.81 -1.70; Ta -3.11 0.00 0.00; Ta 3.11 0.00 0.00; Ta -1.56 -2.69 0.00; Ta -1.56 2.69 0.00; Ta 1.56 -2.69 0.00; Ta 1.56 2.69 0.00; Ta 0.00 0.00 3.34; Ta 0.00 0.00 -3.35"}}}, "notes_on_the_results": {"doubts": ["In r²SCAN this ideal crystal would gain by forming vacancies at any chemical potentials, so a real one probably differs from it, and nothing is given for an equilibrium."]}, "run_times": ["r²SCAN relaxation of the perfect supercell, in our DFT code (192 atoms): 106 s on 16 vCPUs (AMD EPYC).", "r²SCAN single points at the full cutoff, on the fine mesh with a search for lower electronic states, and on the coarse mesh, in our DFT code (192 atoms): 793 s on 16 vCPUs (AMD EPYC).", "single points in PBEsol, RPBE, optB86b-vdW, in our DFT code (192 atoms): 202 s on 8 vCPUs (AMD EPYC).", "relaxations of a reference crystal or molecule in each functional, in our DFT code, 8 runs (1 to 36 atoms): 5 to 49 s each on 8 vCPUs (AMD EPYC).", "a search for single sites' forms with the learned potential PET-OMat-S 1.0, which only proposes structures (192 atoms): 118 s on 4 vCPUs (AMD EPYC).", "r²SCAN relaxations of one site, in our DFT code (192 atoms): 121 s on 8 vCPUs (AMD EPYC 9755).", "r²SCAN single points at the full cutoff, on the fine mesh with a search for lower electronic states, and on the coarse mesh, in our DFT code (192 atoms): 44 s on one H100.", "single points in PBEsol, RPBE, optB86b-vdW, in our DFT code (192 atoms): 14 s on one H100."]}